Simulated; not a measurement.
{"material": "Fm-3m CaF₂(111) on Cmcm CaSO₄(001)", "family": "junctions of semiconductors and insulators", "design": {"substrate": "CaSO4", "film": "CaF2", "fit": 1}, "method": "One abrupt interface between two stoichiometric slabs in vacuum, at 0 K, with the film strained to the substrate. Indices are on the axes of each space group's standard setting. Each crystal was relaxed beforehand in r²SCAN+rVV10 in VASP. The learned potential PET-MAD ranked its faces and endings, and with D3 chose the arrangement, and but for magnetic metals and some other magnets set the film's thinning and inner displacements and each slab's far face, which DFT holds as they are. r²SCAN+rVV10 in our DFT code (PAW, 480 eV, dipole correction) relaxed up to 6 Å on each side of the interface, and the same atoms of each slab alone, for up to three pairs of endings. The values are those of the pair with the highest work of separation less the cost of its two cuts, which is the potential's less what the bare slabs gain in DFT. Band edges are those of the unstrained bulk crystals in HSE06, plus any spin–orbit shift from r²SCAN in VASP, lined up by the atoms' potentials in each slab's middle, and followed to the interface along any field there.", "check_against_measurements": {"summary": "The valence offsets were compared with published measurements on 103 pairs, whatever face was measured, and the conduction offsets on 40, many of them derived from measured gaps. They were 0.91 and 0.93 eV off (root mean square). Half of the valence offsets were within 0.38 eV, but 19 missed by over 1 eV, and the worst by 3.9 eV. Sorted afterwards, those with a face that is said to be made neutral by a partly filled plane, or with a warning of a field, did no better than predicting no change, and those with a gap of over 6 eV were about 1.2 eV off. The work and the dipole are unchecked. About a fifth of the library was added after this comparison: most of its magnets, ordered alloys and semimetals, every crystal of over 24 atoms, and those with Pr, Nd or a noble gas.", "properties": {"valence offset": {"bar": "missed, with a mean error in a change of 0.92 eV, against a bar of 0.35 and 1.76 for predicting no change", "least_change_taken_as_resolved": "0.95 eV"}, "conduction offset": {"bar": "missed, with a mean error in a change of 0.70 eV, against a bar of 0.35 and 1.42 for predicting no change", "least_change_taken_as_resolved": "0.95 eV"}}}, "known_limit": "Our DFT code often warns that a k-mesh, which is shifted off Γ, lacks the crystal's symmetry. For 107 bulk crystals with that warning, the HSE06 gaps were within 0.1 eV of VASP's. Its effect on the slabs is untested.", "warnings": ["Nothing tests how far the two crystals would react in time, or whether this interface could be grown. Other faces, endings or oxygen contents can give very different values."], "caution": "Some of these results are doubtful; see the notes after them.", "substrate": {"formula": "CaSO4", "space_group": "Cmcm", "lattice_lengths_A": [6.945, 6.18, 6.971], "face": "(001)", "cells_in_the_ending": 1, "outer_planes_before_relaxing": "O, CaSO₂ at 1.2 Å, O at 2.4 Å", "on_the_relaxed_bare_face": "each element's outermost atom lies at a depth of 0.0 Å for O, 1.1 Å for S and 1.2 Å for Ca", "hse06_gap_eV": 8.22, "r2scan_rvv10_gap_without_spin_orbit_coupling_eV": 6.95, "spin_orbit_coupling_included": false, "bare_ionisation_energy_eV": 8.57, "bare_electron_affinity_eV": 0.35}, "film": {"formula": "CaF2", "space_group": "Fm-3m", "lattice_lengths_A": [5.427, 5.427, 5.427], "face": "(111)", "cells_in_the_ending": 1, "outer_planes_before_relaxing": "F, Ca at 0.8 Å, F at 1.6 Å", "on_the_relaxed_bare_face": "each element's outermost atom lies at a depth of 0.0 Å for F and 0.8 Å for Ca", "note": "The lattice lengths are the unstrained crystal's, and the bare levels the strained film's.", "hse06_gap_eV": 9.49, "r2scan_rvv10_gap_without_spin_orbit_coupling_eV": 7.94, "spin_orbit_coupling_included": false, "bare_ionisation_energy_eV": 9.72, "bare_electron_affinity_eV": 0.23}, "fit": "5 cells of CaF₂(111) on 3 of CaSO₄(001), with [1-21] along [100], in 64.4 Å² and 198 atoms; the film is strained by +4.5% and −3.4% in the plane and −0.1% along its normal", "values": {"valence_offset_eV": -1.73, "conduction_offset_eV": -0.46, "work_of_separation_J_per_m2": 0.56, "shortest_distance_across_A": 2.23, "interface_dipole_eV": -0.59, "alignment": "staggered (type II), with the lower conduction edge in CaF₂ and the higher valence edge in CaSO₄"}, "standard_errors": {}, "definitions": {"valence_offset_eV": "The film's valence edge less the substrate's.", "conduction_offset_eV": "The film's conduction edge less the substrate's.", "work_of_separation_J_per_m2": "The energy to part the interface into two relaxed slabs, with the film still strained.", "shortest_distance_across_A": "The shortest distance between an atom of the substrate and one of the film.", "interface_dipole_eV": "How far joining raises the film's levels against the substrate's, from where a common vacuum level puts them."}, "search": ["the learned potential PET-MAD, with D3's dispersion, relaxed 32 placings, and has a work of separation of 0.55 J/m² for this one", "CaSO₄ ends, before relaxing and in one cell of its face, in O, CaSO₂ at 1.2 Å, O at 2.4 Å", "CaF₂ ends, before relaxing and in one cell of its face, in F, Ca at 0.8 Å, F at 1.6 Å"], "other_endings": [], "bonding": "shortest distance across 2.23 Å (F–Ca, the film's atom first); contacts within 1.17 times their covalent radii and 0.7 Å of both atoms' shortest: F–Ca 4.7 per nm² at 2.23–2.43 Å, Ca–O 4.7 per nm² at 2.37–2.73 Å", "structure": {"cell_A": [[5.188, 4.617, 0.0], [-8.757, 4.617, 0.0], [0.0, 0.0, 51.84]], "symbols": "O Ca S O O O O Ca S O O O O Ca S O O O O Ca S O O O O Ca S O O O O Ca S O O O O Ca S O O O O Ca S O O O O Ca S O O O O Ca S O O O O Ca S O O O O Ca S O O O O Ca S O O O O Ca S O O O O Ca S O O O O Ca S O O O O Ca S O O O O Ca S O O O F Ca F F Ca F F Ca F F Ca F F Ca F F Ca F F Ca F F Ca F F Ca F F Ca F F Ca F F Ca F F Ca F F Ca F F Ca F F Ca F F Ca F F Ca F F Ca F F Ca F F Ca F F Ca F F Ca F F Ca F F Ca F F Ca F F Ca F F Ca F F Ca F F Ca F", "substrate_atoms": 108, "positions_from_the_learned_potential_A": [[-0.25, 5.49, 6.71], [-2.97, 8.55, 7.93], [-0.86, 6.18, 7.84], [-2.35, 6.07, 7.82], [-0.58, 7.65, 7.82], [-0.32, 5.58, 9.08], [-2.72, 8.28, 10.19], [-0.07, 5.3, 11.37], [-2.13, 7.62, 11.38], [-5.85, 3.14, 11.39], [-2.44, 6.17, 11.39], [-2.73, 8.29, 12.56], [-0.3, 5.56, 13.69], [-2.95, 8.54, 14.86], [-0.89, 6.22, 14.86], [-2.36, 6.09, 14.86], [-5.77, 3.05, 14.86], [-0.3, 5.56, 16.04], [-2.73, 8.29, 17.17], [-0.07, 5.31, 18.35], [-2.14, 7.63, 18.35], [-5.86, 3.15, 18.35], [-2.45, 6.19, 18.35], [-2.73, 8.29, 19.53], [-0.3, 5.56, 20.66], [-2.96, 8.54, 21.86], [-0.88, 6.23, 21.85], [-2.36, 6.09, 21.85], [-5.77, 3.06, 21.83], [-0.29, 5.58, 23.03], [-2.67, 8.29, 24.2], [0.07, 5.31, 25.38], [-2.18, 7.56, 25.39], [-0.69, 7.6, 25.45], [-2.56, 6.14, 25.34], [-2.72, 8.23, 26.59], [-4.9, 5.49, 6.71], [1.14, 3.93, 7.93], [-5.51, 6.18, 7.84], [-7.0, 6.07, 7.82], [-5.23, 7.65, 7.82], [-4.97, 5.58, 9.08], [1.39, 3.66, 10.19], [-4.72, 5.3, 11.37], [1.98, 3.0, 11.38], [3.45, 3.14, 11.39], [1.67, 1.56, 11.39], [1.38, 3.67, 12.56], [-4.95, 5.56, 13.69], [1.15, 3.93, 14.86], [-5.54, 6.22, 14.86], [-7.01, 6.09, 14.86], [-5.23, 7.67, 14.86], [-4.95, 5.56, 16.04], [1.38, 3.67, 17.17], [-4.72, 5.31, 18.35], [1.97, 3.01, 18.35], [3.44, 3.15, 18.35], [1.66, 1.57, 18.35], [1.38, 3.67, 19.53], [-4.95, 5.56, 20.66], [1.14, 3.93, 21.85], [-5.55, 6.23, 21.83], [-7.02, 6.1, 21.82], [-5.23, 7.67, 21.83], [-4.97, 5.57, 23.02], [1.48, 3.7, 24.13], [-4.8, 5.18, 25.31], [2.01, 2.97, 25.3], [-5.27, 7.66, 25.33], [1.63, 1.54, 25.25], [1.43, 3.63, 26.49], [-0.79, 0.87, 6.71], [-3.51, 3.93, 7.93], [-1.4, 1.57, 7.84], [2.3, 6.07, 7.82], [-1.12, 3.03, 7.82], [-0.86, 0.96, 9.08], [-3.26, 3.66, 10.19], [-0.61, 0.69, 11.37], [-2.67, 3.0, 11.38], [-1.2, 3.14, 11.39], [2.21, 6.17, 11.39], [-3.27, 3.67, 12.56], [-0.84, 0.95, 13.69], [-3.49, 3.93, 14.86], [-1.43, 1.61, 14.86], [2.29, 6.09, 14.86], [-1.12, 3.05, 14.86], [-0.84, 0.95, 16.04], [-3.27, 3.67, 17.17], [-0.61, 0.69, 18.35], [-2.68, 3.01, 18.35], [-1.21, 3.15, 18.35], [2.2, 6.19, 18.35], [-3.27, 3.67, 19.53], [-0.84, 0.95, 20.66], [-3.5, 3.94, 21.82], [-1.43, 1.6, 21.85], [2.29, 6.08, 21.85], [-1.12, 3.05, 21.84], [-0.82, 0.94, 23.02], [-3.41, 3.63, 24.1], [-0.61, 0.68, 25.36], [-2.63, 3.03, 25.21], [-1.19, 3.29, 25.03], [-2.85, 1.57, 25.21], [-3.14, 3.63, 26.46], [-1.92, 3.58, 45.13], [-2.32, 5.71, 44.32], [-0.2, 5.11, 43.54], [-2.37, 5.67, 42.0], [-0.26, 5.06, 41.22], [-1.98, 3.53, 40.43], [-0.31, 5.02, 38.87], [-2.03, 3.49, 38.08], [-2.38, 5.66, 37.3], [-2.04, 3.48, 35.74], [-2.39, 5.65, 34.95], [-0.28, 5.04, 34.17], [-2.41, 5.64, 32.6], [-0.34, 4.93, 31.77], [-2.13, 3.5, 31.11], [-0.17, 3.92, 29.52], [-2.11, 3.46, 28.63], [-2.2, 5.7, 28.3], [-4.39, 6.35, 45.13], [3.98, 3.86, 44.32], [-2.67, 7.88, 43.54], [3.93, 3.82, 42.0], [-2.73, 7.83, 41.22], [-4.45, 6.3, 40.43], [-2.78, 7.79, 38.87], [-4.49, 6.26, 38.08], [3.91, 3.81, 37.3], [-4.51, 6.25, 35.74], [3.9, 3.8, 34.95], [-2.75, 7.82, 34.17], [3.88, 3.75, 32.61], [-2.75, 7.78, 31.85], [-4.47, 6.27, 31.03], [-2.69, 8.0, 29.52], [-4.33, 6.37, 28.79], [3.89, 3.84, 28.15], [-0.56, 7.27, 45.13], [-6.14, 4.79, 44.32], [-4.03, 4.19, 43.54], [-6.19, 4.74, 42.0], [-4.09, 4.13, 41.22], [-0.62, 7.22, 40.43], [-4.14, 4.09, 38.87], [-0.66, 7.19, 38.08], [-6.2, 4.74, 37.3], [-0.68, 7.17, 35.74], [-6.22, 4.72, 34.95], [-4.11, 4.12, 34.17], [-6.25, 4.66, 32.55], [-4.16, 4.06, 31.81], [-0.65, 7.01, 30.82], [-4.19, 4.02, 29.43], [-0.76, 7.5, 28.46], [-5.54, 5.04, 27.44], [1.9, 4.5, 45.13], [-3.68, 2.02, 44.32], [-1.56, 1.42, 43.54], [-3.73, 1.97, 42.0], [-1.63, 1.36, 41.22], [1.84, 4.45, 40.43], [-1.67, 1.32, 38.87], [1.8, 4.42, 38.08], [1.45, 6.58, 37.3], [1.79, 4.4, 35.74], [1.43, 6.57, 34.95], [-1.64, 1.35, 34.17], [1.33, 6.54, 32.61], [-1.74, 1.35, 31.88], [1.84, 4.4, 31.09], [-1.95, 1.39, 29.56], [1.83, 4.37, 28.74], [0.59, 5.96, 27.61], [0.54, 0.81, 45.13], [0.15, 2.94, 44.32], [2.26, 2.34, 43.54], [0.1, 2.9, 42.0], [2.2, 2.29, 41.22], [0.48, 0.76, 40.43], [2.15, 2.25, 38.87], [0.44, 0.72, 38.08], [0.09, 2.89, 37.3], [0.42, 0.71, 35.74], [0.07, 2.88, 34.95], [2.18, 2.27, 34.17], [0.03, 2.85, 32.63], [2.14, 2.25, 31.83], [0.35, 0.76, 31.12], [2.09, 2.1, 29.41], [0.22, 0.81, 28.87], [-0.77, 1.91, 27.27]], "relaxed_positions_A": [[-0.25, 5.49, 6.71], [-2.97, 8.55, 7.93], [-0.86, 6.18, 7.84], [-2.35, 6.07, 7.82], [-0.58, 7.65, 7.82], [-0.32, 5.58, 9.08], [-2.72, 8.28, 10.19], [-0.07, 5.3, 11.37], [-2.13, 7.62, 11.38], [-5.85, 3.14, 11.39], [-2.44, 6.17, 11.39], [-2.73, 8.29, 12.56], [-0.3, 5.56, 13.69], [-2.95, 8.54, 14.86], [-0.89, 6.22, 14.86], [-2.36, 6.09, 14.86], [-5.77, 3.05, 14.86], [-0.3, 5.56, 16.04], [-2.73, 8.29, 17.17], [-0.07, 5.31, 18.35], [-2.14, 7.63, 18.35], [-5.86, 3.15, 18.35], [-2.45, 6.19, 18.35], [-2.73, 8.29, 19.53], [-0.3, 5.56, 20.66], [-2.96, 8.54, 21.85], [-0.89, 6.22, 21.85], [-2.36, 6.08, 21.86], [-5.78, 3.06, 21.84], [-0.29, 5.57, 23.03], [-2.7, 8.24, 24.22], [0.04, 5.29, 25.36], [-2.2, 7.53, 25.41], [-0.71, 7.6, 25.48], [-2.55, 6.1, 25.38], [-2.74, 8.18, 26.62], [-4.9, 5.49, 6.71], [1.14, 3.93, 7.93], [-5.51, 6.18, 7.84], [-7.0, 6.07, 7.82], [-5.23, 7.65, 7.82], [-4.97, 5.58, 9.08], [1.39, 3.66, 10.19], [-4.72, 5.3, 11.37], [1.98, 3.0, 11.38], [3.45, 3.14, 11.39], [1.67, 1.56, 11.39], [1.38, 3.67, 12.56], [-4.95, 5.56, 13.69], [1.15, 3.93, 14.86], [-5.54, 6.22, 14.86], [-7.01, 6.09, 14.86], [-5.23, 7.67, 14.86], [-4.95, 5.56, 16.04], [1.38, 3.67, 17.17], [-4.72, 5.31, 18.35], [1.97, 3.01, 18.35], [3.44, 3.15, 18.35], [1.66, 1.57, 18.35], [1.38, 3.67, 19.53], [-4.95, 5.56, 20.66], [1.14, 3.93, 21.84], [-5.55, 6.23, 21.83], [-7.02, 6.09, 21.82], [-5.24, 7.67, 21.83], [-4.98, 5.56, 23.02], [1.44, 3.67, 24.14], [-4.82, 5.17, 25.29], [1.96, 2.93, 25.31], [-5.32, 7.62, 25.36], [1.59, 1.51, 25.26], [1.37, 3.58, 26.51], [-0.79, 0.87, 6.71], [-3.51, 3.93, 7.93], [-1.4, 1.57, 7.84], [2.3, 6.07, 7.82], [-1.12, 3.03, 7.82], [-0.86, 0.96, 9.08], [-3.26, 3.66, 10.19], [-0.61, 0.69, 11.37], [-2.67, 3.0, 11.38], [-1.2, 3.14, 11.39], [2.21, 6.17, 11.39], [-3.27, 3.67, 12.56], [-0.84, 0.95, 13.69], [-3.49, 3.93, 14.86], [-1.43, 1.61, 14.86], [2.29, 6.09, 14.86], [-1.12, 3.05, 14.86], [-0.84, 0.95, 16.04], [-3.27, 3.67, 17.17], [-0.61, 0.69, 18.35], [-2.68, 3.01, 18.35], [-1.21, 3.15, 18.35], [2.2, 6.19, 18.35], [-3.27, 3.67, 19.53], [-0.84, 0.95, 20.66], [-3.5, 3.93, 21.81], [-1.43, 1.6, 21.85], [2.29, 6.07, 21.85], [-1.12, 3.04, 21.86], [-0.82, 0.92, 23.02], [-3.44, 3.63, 24.09], [-0.66, 0.63, 25.34], [-2.67, 3.01, 25.2], [-1.23, 3.27, 25.03], [-2.9, 1.55, 25.19], [-3.19, 3.61, 26.45], [-1.92, 3.67, 45.1], [-2.31, 5.8, 44.29], [-0.2, 5.2, 43.5], [-2.36, 5.76, 41.97], [-0.26, 5.15, 41.18], [-1.98, 3.62, 40.39], [-0.31, 5.11, 38.83], [-2.02, 3.58, 38.05], [-2.37, 5.75, 37.26], [-2.03, 3.57, 35.7], [-2.39, 5.74, 34.92], [-0.27, 5.13, 34.13], [-2.41, 5.72, 32.61], [-0.36, 5.03, 31.81], [-2.07, 3.63, 31.05], [-0.07, 3.38, 29.32], [-2.13, 3.45, 28.58], [-2.14, 5.71, 28.44], [-4.38, 6.44, 45.1], [3.98, 3.95, 44.29], [-2.66, 7.97, 43.5], [3.93, 3.91, 41.97], [-2.72, 7.92, 41.18], [-4.44, 6.39, 40.39], [-2.77, 7.88, 38.83], [-4.48, 6.35, 38.05], [3.92, 3.9, 37.26], [-4.5, 6.34, 35.7], [3.9, 3.89, 34.92], [-2.74, 7.91, 34.13], [3.86, 3.84, 32.57], [-2.74, 7.87, 31.79], [-4.41, 6.36, 31.01], [-2.64, 8.14, 29.49], [-4.27, 6.44, 28.75], [3.9, 3.89, 28.22], [-0.55, 7.36, 45.1], [-6.14, 4.88, 44.29], [-4.02, 4.28, 43.5], [-6.19, 4.83, 41.97], [-4.08, 4.22, 41.18], [-0.62, 7.31, 40.39], [-4.13, 4.18, 38.83], [-0.66, 7.28, 38.05], [-6.2, 4.83, 37.26], [-0.67, 7.26, 35.7], [-6.21, 4.81, 34.92], [-4.1, 4.21, 34.13], [-6.23, 4.74, 32.52], [-4.14, 4.15, 31.76], [-0.65, 7.07, 30.83], [-4.19, 4.05, 29.42], [-0.76, 7.58, 28.4], [-5.49, 5.1, 27.42], [1.91, 4.59, 45.1], [-3.67, 2.11, 44.29], [-1.56, 1.51, 43.5], [-3.72, 2.06, 41.97], [-1.62, 1.45, 41.18], [1.85, 4.54, 40.39], [-1.67, 1.41, 38.83], [1.81, 4.5, 38.05], [1.46, 6.67, 37.26], [1.79, 4.49, 35.7], [1.44, 6.66, 34.92], [-1.64, 1.44, 34.13], [1.35, 6.63, 32.59], [-1.74, 1.43, 31.84], [1.73, 4.45, 31.05], [-2.04, 1.42, 29.58], [1.82, 4.36, 28.71], [0.53, 5.92, 27.66], [0.55, 0.9, 45.1], [0.16, 3.03, 44.29], [2.27, 2.43, 43.5], [0.11, 2.99, 41.97], [2.21, 2.38, 41.18], [0.49, 0.85, 40.39], [2.16, 2.34, 38.83], [0.45, 0.81, 38.05], [0.09, 2.98, 37.26], [0.43, 0.8, 35.7], [0.08, 2.97, 34.92], [2.19, 2.36, 34.13], [0.03, 2.93, 32.62], [2.14, 2.32, 31.78], [0.34, 0.84, 31.13], [2.22, 2.07, 29.44], [0.21, 0.99, 28.87], [-0.93, 1.81, 27.22]], "largest_force_eV_per_A": 0.068}, "notes_on_the_results": {"warnings": ["The joined cell has rearranged, moving an atom of F in CaF₂ by 1.7 Å, and another search could end elsewhere."]}, "run_times": ["structure search with the learned potential PET-MAD and D3 (198 atoms): 1,086 s on 16 vCPUs (AMD EPYC).", "r²SCAN+rVV10 potentials and edges of a bulk crystal in our DFT code, 2 runs (3 to 12 atoms): 5 to 9 s each on 16 vCPUs (AMD EPYC, Intel Xeon).", "HSE06 band edges of a bulk crystal in our DFT code, 2 runs (3 to 12 atoms): 5 to 8 s each on 16 vCPUs (AMD EPYC, Intel Xeon).", "r²SCAN+rVV10 relaxation of a slab in our DFT code, 3 runs (90 to 198 atoms): 92 to 1,521 s each on 16 vCPUs (Intel Xeon).", "r²SCAN+rVV10 single point of a slab in our DFT code, 3 runs (90 to 198 atoms): 61 to 197 s each on 16 vCPUs (Intel Xeon)."]}